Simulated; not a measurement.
{"formula": "MgTa2(P2O7)3", "space_group": "P2_1/c", "property": "elastic stiffness", "method": {"name": "r²SCAN, from the stresses under strains of about 1% with the atoms relaxed, at 0 K", "program": "dft", "known_error": "In our tests of r²SCAN on semiconductors and insulators without moments, the bulk modulus was typically 6% from the measured one (167 crystals), and the shear modulus 4%, mostly too high (57)."}, "notes": ["The constants are the independent ones, in Voigt's notation, with x along a and y in the plane of a and b.", "The first three moduli are a polycrystal's, as Hill's means of Reuss's and Voigt's bounds, and they give the sound speeds and the Debye temperature. The hydrostatic bulk modulus is a single crystal's, in the limit of zero pressure. The minimum conductivity is Cahill's estimate of what vibrations alone would carry in the same solid fully disordered, at high temperature, and isn't the crystal's.", "An elastically stable crystal can still have unstable vibrations.", "The values leave out spin–orbit coupling.", "The remaining notes are on the crystal's structure and ground state.", "In a wide-gap oxide of Ti, V, Nb, Ta, Mo or W, the gap in r²SCAN is typically 0 to 15% below the measured edge of absorption, by our tests.", "With spin–orbit coupling a gap in r²SCAN is usually too narrow, so it needn't be nearer the real one than the gap without."], "caution": "The crystal's structure or ground state is in some doubt; see the notes after the results.", "values": {"bulk_modulus_GPa": 37.7, "shear_modulus_GPa": 48.6, "young_modulus_GPa": 102, "poisson_ratio": 0.05, "elastically_stable": true, "elastic_constants_GPa": {"C11": 125, "C12": -0.4, "C13": 27.9, "C22": 129, "C23": -21.5, "C33": 109, "C44": 39.8, "C55": 44.1, "C66": 53.9, "C15": 22.4, "C25": 6.3, "C35": 23.2, "C46": 5.2}, "density_g_per_cm3": 3.76, "hydrostatic_bulk_modulus_GPa": 33.9, "bulk_modulus_bounds_GPa": [33.9, 41.6], "shear_modulus_bounds_GPa": [45.8, 51.3], "universal_anisotropy_index": 0.83, "bulk_over_shear_modulus": 0.78, "young_moduli_along_x_y_z_GPa": [111, 122, 89.5], "linear_compressibilities_along_x_y_z_per_TPa": [7.47, 10.3, 11.8], "longitudinal_sound_speed_km_per_s": 5.22, "transverse_sound_speed_km_per_s": 3.59, "mean_sound_speed_km_per_s": 3.91, "debye_temperature_K": 491, "minimum_lattice_thermal_conductivity_W_per_m_K": 1.2}, "structure": {"cell": {"a": 6.541, "b": 7.945, "c": 16.662, "beta": 112.23}, "sites": [["Mg", "2a", 0, 0, 0], ["Ta", "4e", 0.2964, 0.0217, 0.3333], ["P", "4e", 0.1782, 0.6036, 0.3384], ["P", "4e", 0.2053, 0.1165, 0.5181], ["P", "4e", 0.4479, 0.6076, 0.6649], ["O", "2c", 0, 0, 0.5], ["O", "4e", -0.0048, 0.0756, 0.2544], ["O", "4e", 0.135, 0.5056, 0.405], ["O", "4e", 0.168, 0.2155, 0.0466], ["O", "4e", 0.2025, 0.7048, 0.8542], ["O", "4e", 0.2403, 0.1117, 0.4316], ["O", "4e", 0.2705, 0.6317, 0.5795], ["O", "4e", 0.3653, 0.5753, 0.7386], ["O", "4e", 0.3882, 0.2441, 0.3072], ["O", "4e", 0.4062, 0.5554, 0.3305], ["O", "4e", 0.3989, 0.0232, 0.5866]], "relaxed_in": "r²SCAN", "starting_structure": "a guess, made by putting other elements into another crystal's structure, and relaxing or resizing it with learned potentials"}, "ground_state": {"method": "r²SCAN", "program": "dft", "energy_above_hull_meV_per_atom": 0, "magnetic_order": "none"}, "notes_on_the_results": {"notes": ["The remaining notes are on the crystal's structure and ground state.", "The ground state's band edges weren't searched for again with spin–orbit coupling, so its gap with that may be too wide."]}, "run_times": {"this_property": ["r²SCAN relaxation in a fixed cell for the elastic constants, 9 runs (60 atoms, 24 k-points): from 43 s (2 steps) to 2.0 min (8 steps) on 16 vCPUs (Intel Xeon), summing to 11 min."]}}